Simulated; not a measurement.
{"formula": "In8IrO8", "space_group": "Fm-3m", "property": "electron–phonon coupling and superconductivity", "method": {"name": "An attempt at harmonic phonons and their coupling to the electrons by linear response in r²SCAN, without spin–orbit coupling", "program": "dft", "known_error": "In our tests, several metals that have been made had an imaginary phonon in PBEsol, and of the 48 that didn't, three had one in r²SCAN."}, "notes": ["The run wasn't on the structure given, but on the one to which it relaxes again in r²SCAN without moments.", "The remaining notes are on the crystal's structure and ground state.", "Without a U, r²SCAN can turn an insulating oxide or halide with moments into a metal.", "r²SCAN can give a metal moments that are too large, or that the real one lacks, and can choose the wrong order."], "structure": {"cell": {"a": 10.26}, "sites": [["In", "8c", 0.25, 0.25, 0.25], ["In", "24e", 0.2557, 0, 0], ["Ir", "4a", 0, 0, 0], ["O", "32f", 0.3662, 0.3662, 0.3662]], "relaxed_in": "r²SCAN", "starting_structure": "a guess, made by putting other elements into another crystal's structure, and relaxing or resizing it with learned potentials"}, "values": {"electron_phonon_coupling_lambda": null, "superconducting_temperature_K": null}, "ground_state": {"method": "r²SCAN", "program": "dft", "energy_above_hull_meV_per_atom": 47, "magnetic_order": "ferromagnetic", "kind_of_order_is_decided_in_this_method": false}, "notes_on_the_results": {"notes": ["No value is given. The ground state has moments, which a run in PBEsol didn't keep, and this calculation is of the crystal without them.", "In r²SCAN it has an imaginary harmonic phonon, of 1.0i meV at q = (0.5, 0.5, 0) in the reciprocal axes of the cell that is given, which is small enough to be an error of the meshes or the functional. In that phonon, In has 48% of the atoms' mean square displacement and O 47%. Of the mean square motion between In and its nearest neighbours (O), 6% is along the bonds and the rest across them. The interpolated phonons have a larger imaginary one, of 2.5i meV, which may be a real instability or the interpolation's fault. There were 2 runs, in which the phonons' mesh, the k-points and the Fermi surface's mesh stood for supercells of the following widths. At 15, 29 and 87 Å, some phonons came out imaginary between the calculated wavevectors. At 18, 36 and 107 Å, a calculated phonon was imaginary, at 1.0i meV. No larger mesh was tried, by our limits on a calculation's memory and time.", "The remaining notes are on the crystal's structure and ground state.", "The ground state's Fermi level lies less than 0.1 eV below a gap of about 1.0 eV, with 1 hole between them for every 17 atoms."]}, "run_times": {"this_property": ["r²SCAN single point, 2 runs (17 atoms): 7 s (4×4×4 k-mesh) and 13 s (7×7×7 k-mesh) on 4 vCPUs (AMD EPYC).", "r²SCAN relaxation (17 atoms, 5×5×5 k-mesh, 4 steps): 8 s on 16 vCPUs (AMD EPYC).", "r²SCAN DFPT electron–phonon coupling with its ground state, Boltzmann resistivity and Eliashberg equations, completed despite an imaginary phonon, 2 runs (17 atoms): 9.2 min (4×4×4 k-mesh, 2×2×2 q-mesh, 12×12×12 fine k- and q-mesh) and 28 min (128 k-points, 16-point q-mesh, 3,456-point fine k- and q-mesh) on 60 vCPUs (Intel Xeon).", "Together these used 38 vCPU-hours."]}}